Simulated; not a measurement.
{"property": "local vibrational modes of a defect", "host": "4H-SiC", "formula": "SiC", "defect": "C on a site of Si paired with vanadium (V, which isn't a vacancy) on a site of Si", "symbol": "C_Si–V_Si", "charge": "-1", "space_group_of_the_host": "P6_3mc", "series": ["Local modes of C on a site of Si paired with another defect, in 4H-SiC", "Local modes of C_Si–V_Si in 4H-SiC, by charge", "Local modes of C_Si–V_Si(-1) across hosts"], "method": "Every value is calculated by DFT, and not measured, in the plane-wave PAW program VASP 6.6.1, and is in the meta-GGA r²SCAN unless it's under another method's name. The cell has 160 sites, on the lattice of r²SCAN in our DFT code, with one mean-value k-point, a cutoff of 500 eV and the PAW files C_GW_new, Si and V_sv_GW. Its charge has a uniform background, and its forces no correction for that. Each run began with a rough one in PBEsol, from neutral atoms, whose mismatch in charge can set off a BRMIX warning there. The form and spin that it starts from were the lowest at this charge in HSE06, in a search of many sites, shapes and spins in our DFT code, on an earlier build, in which this charge is stable for some Fermi levels. That leaves out states whose carrier spreads into the host's bands. Such a search misses a lower form in about 4% of cases. r²SCAN relaxed that start, and moved the light atom (C#1) by ±0.02 Å along three axes. The other force constants began as the perfect supercell's in r²SCAN, with guessed springs for new bonds. Those that a local mode needs were then calculated, by further moves along it, until at least 95% of it lay along calculated moves. That analysis is by our own code. To compare methods, r²SCAN, the screened hybrid HSE06 and the GGAs PBEsol and RPBE were each set to relax the defect in a cell of 96 sites with one k-point, and to move it there along the highest of those modes, up to three (only the highest of a degenerate set), allowing for a small change in their shape. All keep that one lattice. Each method's own would change its values. There is no dispersion term, spin–orbit coupling, temperature or zero-point expansion of the lattice.", "lab_check": "For modes of heavier atoms, r²SCAN passed a check against 45 measured lines in semiconductors, with none in an oxide. It found no mode for one. Its harmonic values of the rest were 2.0% off on average and 9% at worst, and its changes between defects in one host were 8% off, with the right sign in 269 of the 270 that were over 3%. HSE06 was about 2% off, and PBEsol and RPBE 3 to 4% too low. Over both H and heavier atoms, 45 isotope shifts were 4.6% off. Most of the measured lines were read in abstracts, reviews and tables, and no mode in a gap of the host's bands was among them.", "known_error": "Most defects' modes in such crystals differ by under 3% between this cell and a smaller one. But among those for which the smaller was given up, as here, they differed by up to 15%, and no cell larger than this one was tried. Harder PAW files at 950 eV changed 115 defects' modes by 0.5% on average and 7% at most. Moving every atom changed three defects' by at most 0.2%. A mode near a band's edge can count as local in one cell and not in another, and one can be missed if it's weakly localised, above all in a gap, or if it lies mostly on a displaced neighbour. Under 1,000 cm⁻¹ HSE06's values, which come from its forces, are now and then rough. ", "definitions": "A local mode here lies outside the perfect crystal's phonon bands (over 1% above their top, or in a gap and 2.5% clear of them), and has at least 30% of its kinetic energy on the light atoms and their neighbours. The defect's other atoms may have modes of their own, which are given apart, and only where they were calculated and lie over 2% above the bands. The point group is that of the atoms within about 3 Å of the defect, to 0.05 Å. Modes that it makes degenerate are given as one, at their mean, since the cell's shape and its k-points can split them, and can lower the point group too. Wavenumbers are harmonic unless they're called anharmonic, and are for each element's commonest isotope. Whether a mode shows in infrared absorption or Raman scattering isn't calculated. A light atom's force constants and own wavenumbers are with every other atom held, along its three principal axes, and aren't lines of a spectrum. Its quartiles are those of the wavenumbers among which its kinetic energy along that axis is shared once all atoms move. Inside the host's bands these are rough, since they rest mostly on the perfect crystal's force constants, and are no sharp lines. A small v is a vacancy.", "notes": ["A smaller cell, of 96 sites, was tried first and given up. A light atom's bond came out 1.0% off the search's.", "HSE06 has no value for a mode that may mix strongly with others in that method, or that it found unstable.", "PBEsol has no value for a mode that may mix strongly with others in that method, or that it found unstable.", "RPBE has no value for a mode that may mix strongly with others in that method, or that it found unstable."], "structure_in_r²SCAN": {"shape": "One V lies on a 4-fold site of Si, with 4 C at 2.01 to 2.05 Å. One C lies on a 4-fold site of Si, with 4 C at 1.61 to 1.70 Å. Those two atoms are 3.06 Å apart.", "point_group": "C1", "atoms_Å": {"C#1": "0.000 0.000 0.000", "C#2": "1.264 0.815 -0.582", "C#3": "-1.373 0.771 -0.546", "C#4": "0.029 -0.017 1.691", "C#5": "0.033 -1.603 -0.554", "V#6": "3.059 -0.017 -0.078", "C#7": "3.125 -0.018 1.968", "C#8": "1.560 -4.459 -0.612", "C#9": "3.132 -1.938 -0.662", "C#10": "3.107 -0.020 -3.088"}, "largest_force_left_eV/Å": 0.009}, "electrons_in_r²SCAN": {"net_spin_μB": 2, "moments_in_the_atoms'_spheres_μB": {"V#6": 1.59}, "least_gap_within_one_spin_at_the_k_point_eV": 1.15, "energies_of_other_net_spins_above_it_unrelaxed_with_96_sites_and_one_k_point_eV": {"0 μB, with every electron paired (opposed spins weren't tried, and may lie lower)": 1.23, "4 μB": 2.76}}, "top_of_the_host's_phonon_bands_in_r²SCAN": "956 cm⁻¹, from the force constants of a perfect cell of 160 sites. Those lack the long-range field of the longest longitudinal optical waves, which may lie higher, or in a gap. Without that field a gap among the optical bands can also close, and a mode in it then isn't listed.", "local_modes": [{"r²SCAN_wavenumber_cm⁻¹": 715, "degeneracy": 1, "lies": "in the gap between the host's phonon bands, from 627 to 740 cm⁻¹", "motion": "It's mostly a motion of other atoms, with under a tenth of its kinetic energy on C#1.", "shares_of_its_kinetic_energy": {"C#4": 0.19, "C#3": 0.16, "C#5": 0.11, "C#8": 0.09, "C#2": 0.03}, "moves_for_a_longest_of_1": {"C#1": "0.20 -0.13 0.13", "C#2": "-0.17 -0.06 -0.34", "C#3": "-0.21 0.64 0.63", "C#4": "0.85 -0.52 -0.11", "C#5": "-0.65 -0.03 -0.39", "C#7": "-0.02 -0.01 -0.06", "C#8": "0.30 -0.60 0.02", "C#9": "-0.01 -0.12 -0.07", "C#10": "0.01 -0.01 0.16"}, "changes_of_bonds_with_those_moves": {"C#1–C#3": 0.53, "C#1–C#4": -0.22}, "by_method_with_96_sites_and_one_k_point_cm⁻¹": {"r²SCAN": 712, "HSE06": 719, "PBEsol": 699, "RPBE": 705}, "methods'_range_as_%_of_their_mean": 2.9}, {"r²SCAN_wavenumber_cm⁻¹": 706, "degeneracy": 1, "lies": "in the gap between the host's phonon bands, from 627 to 740 cm⁻¹", "motion": "It's mostly a motion of other atoms, with under a tenth of its kinetic energy on C#1.", "shares_of_its_kinetic_energy": {"C#3": 0.4, "C#4": 0.11, "C#5": 0.09, "C#1": 0.05}, "moves_for_a_longest_of_1": {"C#1": "0.35 -0.02 -0.02", "C#2": "-0.13 -0.08 0.10", "C#3": "-0.70 0.48 -0.53", "C#4": "0.18 -0.03 0.49", "C#5": "0.34 -0.35 -0.04", "C#8": "-0.02 0.12 0.05", "C#10": "-0.02 0.07 0.06"}, "changes_of_bonds_with_those_moves": {"C#1–C#2": -0.45, "C#1–C#3": 1.26, "C#1–C#4": 0.51, "C#1–C#5": 0.32}, "isotopes_in_r²SCAN": [{"change": "¹³C in place of ¹²C at C#1", "wavenumber_cm⁻¹": 705, "shift_cm⁻¹": -1.4}, {"change": "¹³C in place of ¹²C at C#3", "no_value": "It then mixes with other modes, or no longer counts as local."}], "by_method_with_96_sites_and_one_k_point_cm⁻¹": {"r²SCAN": 704, "RPBE": 714}, "methods'_range_as_%_of_their_mean": 1.4}, {"r²SCAN_wavenumber_cm⁻¹": 689, "degeneracy": 1, "lies": "in the gap between the host's phonon bands, from 627 to 740 cm⁻¹", "motion": "It's mostly a motion of other atoms, with under a tenth of its kinetic energy on C#1.", "shares_of_its_kinetic_energy": {"C#4": 0.16, "C#9": 0.13, "C#5": 0.1, "C#1": 0.08, "C#2": 0.08, "C#10": 0.07, "C#3": 0.06, "C#7": 0.04}, "moves_for_a_longest_of_1": {"C#1": "-0.14 0.48 -0.51", "C#2": "0.52 -0.41 0.26", "C#3": "0.57 0.13 -0.03", "C#4": "-0.13 0.14 0.98", "C#5": "-0.43 -0.31 -0.55", "V#6": "-0.03 -0.05 -0.03", "C#7": "0.00 -0.01 -0.53", "C#8": "0.28 -0.13 0.02", "C#9": "0.07 0.83 0.31", "C#10": "0.01 -0.10 -0.65"}, "changes_of_bonds_with_those_moves": {"C#1–C#2": -0.21, "C#1–C#3": -0.91, "C#1–C#4": 1.49, "C#1–C#5": 0.76}, "isotopes_in_r²SCAN": [{"change": "¹³C in place of ¹²C at C#1", "wavenumber_cm⁻¹": 687, "shift_cm⁻¹": -2.5}], "by_method_with_96_sites_and_one_k_point_cm⁻¹": {"r²SCAN": 687, "PBEsol": 702}, "methods'_range_as_%_of_their_mean": 2.1}, {"r²SCAN_wavenumber_cm⁻¹": 670, "degeneracy": 1, "lies": "in the gap between the host's phonon bands, from 627 to 740 cm⁻¹", "motion": "It's mostly a motion of other atoms, with under a tenth of its kinetic energy on C#1.", "shares_of_its_kinetic_energy": {"C#2": 0.29, "C#7": 0.16, "C#5": 0.14, "C#3": 0.1, "C#4": 0.03, "V#6": 0.03}, "moves_for_a_longest_of_1": {"C#1": "-0.04 0.03 0.08", "C#2": "-0.68 0.62 -0.39", "C#3": "0.10 -0.49 0.29", "C#4": "0.10 -0.06 0.31", "C#5": "0.36 -0.60 -0.04", "V#6": "0.11 -0.03 0.11", "C#7": "0.02 0.01 -0.75", "C#8": "0.02 -0.03 0.04", "C#9": "-0.07 -0.16 -0.03", "C#10": "0.09 -0.03 0.03"}, "changes_of_bonds_with_those_moves": {"C#1–C#3": -0.43, "C#1–C#4": 0.23, "C#1–C#5": 0.64}}, {"r²SCAN_wavenumber_cm⁻¹": 665, "degeneracy": 1, "lies": "in the gap between the host's phonon bands, from 627 to 740 cm⁻¹", "motion": "It's mostly a motion of other atoms, with under a tenth of its kinetic energy on C#1.", "shares_of_its_kinetic_energy": {"C#5": 0.3, "C#7": 0.16, "C#4": 0.11, "C#1": 0.09, "C#9": 0.08}, "moves_for_a_longest_of_1": {"C#1": "-0.04 0.38 0.38", "C#2": "-0.08 0.09 0.04", "C#3": "0.04 -0.01 0.12", "C#4": "-0.01 0.12 -0.59", "C#5": "0.09 -0.97 -0.24", "V#6": "0.04 -0.05 -0.10", "C#7": "-0.02 -0.04 0.73", "C#8": "0.16 0.02 0.04", "C#9": "0.02 0.48 0.15", "C#10": "0.04 -0.05 -0.09"}, "changes_of_bonds_with_those_moves": {"C#1–C#3": -0.16, "C#1–C#4": -0.97, "C#1–C#5": 1.48}, "isotopes_in_r²SCAN": [{"change": "¹³C in place of ¹²C at C#1", "wavenumber_cm⁻¹": 663, "shift_cm⁻¹": -2.1}]}], "light_atoms_in_r²SCAN": [{"atom": "C#1", "neighbours_Å": {"C#2": 1.612, "C#3": 1.667, "C#4": 1.691, "C#5": 1.696}, "principal_axes": [{"axis": "-0.88 -0.36 0.32", "force_constant_eV/Å²": 23.6, "own_wavenumber_cm⁻¹": 732, "quartiles_cm⁻¹": [620, 710, 880]}, {"axis": "0.27 0.18 0.94", "force_constant_eV/Å²": 20.4, "own_wavenumber_cm⁻¹": 681, "quartiles_cm⁻¹": [590, 620, 800]}, {"axis": "-0.40 0.92 -0.06", "force_constant_eV/Å²": 19.7, "own_wavenumber_cm⁻¹": 669, "quartiles_cm⁻¹": [580, 620, 780]}]}], "bonds_by_method_with_96_sites_and_one_k_point_Å": {"mean from C#1 to C#2 and C#3": {"r²SCAN": 1.637, "HSE06": 1.629, "PBEsol": 1.625, "RPBE": 1.63}}, "host_crystal": {"primitive_cell_Å": ["3.0779 0.0000 0.0000", "-1.5390 2.6655 0.0000", "0.0000 0.0000 10.0772"], "supercell_matrices": {"160 sites": [[0, 4, 0], [2, -1, -1], [-5, -2, 0]], "96 sites": [[4, 2, 0], [-2, 2, 0], [1, 2, 1]]}}, "run_times": ["r²SCAN relaxation, force constants and local modes, in VASP, in the small cell (96 atoms): 8,172 s on 16 vCPUs (AMD EPYC).", "r²SCAN relaxation, force constants and local modes, in VASP, in the main cell (160 atoms): 26,402 s on 16 vCPUs (AMD EPYC).", "r²SCAN relaxation and displacements, in VASP, in the small cell (96 atoms): 1,798 s on 16 vCPUs (AMD EPYC).", "HSE06 relaxation and displacements, in VASP, in the small cell (96 atoms): 7,154 s on 32 vCPUs (AMD EPYC).", "PBEsol relaxation and displacements, in VASP, in the small cell (96 atoms): 882 s on 16 vCPUs (AMD EPYC).", "RPBE relaxation and displacements, in VASP, in the small cell (96 atoms): 1,117 s on 16 vCPUs (AMD EPYC).", "r²SCAN single point at another spin, in VASP, in the small cell, 2 runs (96 atoms): 500 to 540 s each on 16 vCPUs (AMD EPYC)."]}